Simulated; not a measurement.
{"formula": "Gd6Al2SiS14", "space_group": "P3", "property": "Bader charges", "method": {"name": "r²SCAN, with Bader's analysis of the density", "program": "our DFT code", "known_error": "In our tests on over 100 crystals, our DFT code's and VASP's mean charges of an element differed by 0.01 e in the median, and by about 0.3 e at most, in perchlorates, where our DFT code's match a calculation with all the electrons."}, "notes": ["Sites are numbered by element in the order of the structure's list, and are given only where an element's atoms differ by 0.05 e or more.", "A Bader charge is not an oxidation state: in a salt it's usually smaller, and in an alloy it also counts how the atoms share the space.", "Our own script averages the atoms' charges, and gives any maximum of the density on a bond between two like atoms of a non-metal or metalloid to those atoms.", "The remaining notes are on the crystal's structure and ground state.", "The gap in r²SCAN is typically 20 to 30% too narrow, by our tests.", "r²SCAN can choose the wrong magnetic order, or give one to a crystal that really has none."], "caution": "The crystal's structure or ground state is in some doubt; see the notes after the results.", "values": {"mean_charges_e": {"Gd": 1.97, "Al": 2.35, "Si": 2.72, "S": -1.37}, "charges_of_unlike_sites_e": {"S1": -1.43, "S2": -1.38, "S3": -1.36, "S4": -1.37, "S5": -1.39, "S6": -1.35}, "mean_basin_volumes_Å3": {"Gd": 16.6, "Al": 4.8, "Si": 5.4, "S": 26.9}}, "structure": {"cell": {"a": 9.836, "c": 5.866}, "sites": [["Gd", "3d", 0.1082, 0.2992, 0], ["Gd", "3d", 0.4681, 0.4358, 0.5163], ["Al", "1a", 0, 0, 0.5871], ["Al", "1b", "1/3", "2/3", 0.7116], ["Si", "1c", "2/3", "1/3", 0.0944], ["S", "1a", 0, 0, 0.212], ["S", "1c", "2/3", "1/3", 0.7347], ["S", "3d", 0.0983, 0.5727, 0.9449], ["S", "3d", 0.183, 0.4263, 0.4818], ["S", "3d", 0.2393, 0.1476, 0.7405], ["S", "3d", 0.4399, 0.1886, 0.2378]], "relaxed_in": "r²SCAN", "starting_structure": "a guess, made by putting other elements into another crystal's structure, and relaxing or resizing it with learned potentials"}, "ground_state": {"method": "r²SCAN", "program": "our DFT code", "energy_above_hull_meV_per_atom": 0, "magnetic_order": "ferrimagnetic", "kind_of_order_is_decided_in_this_method": false}, "notes_on_the_results": {"notes": ["The remaining notes are on the crystal's structure and ground state.", "The magnetic order is undecided, since the lowest states are too close to rank with confidence. Its opposed Gd moments are equal, as in an antiferromagnet, and it counts as ferrimagnetic only because no symmetry relates their sites."]}, "run_times": {"this_property": ["Our DFT code, r²SCAN single point with Bader charges (23 atoms, 128 k-points, spin-polarised): 6.4 min on 16 vCPUs (Intel Xeon)."]}}